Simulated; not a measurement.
{"formula": "Fr4NaHg3F12", "space_group": "Im-3m", "property": "Bader charges", "method": {"name": "r²SCAN, with Bader's analysis of the density", "program": "our DFT code", "known_error": "In our tests on over 100 crystals, our DFT code's and VASP's mean charges of an element differed by 0.01 e in the median, and by about 0.3 e at most, in perchlorates, where our DFT code's match a calculation with all the electrons."}, "notes": ["A Bader charge is not an oxidation state: in a salt it's usually smaller, and in an alloy it also counts how the atoms share the space.", "Our own script averages the atoms' charges, and gives any maximum of the density on a bond between two like atoms of a non-metal or metalloid to those atoms.", "Electrons between the atoms, as in an electride, count as an atom's unless the density has a maximum there.", "The values leave out spin–orbit coupling.", "The remaining notes are on the crystal's structure and ground state.", "Nearly all the compounds of Fr from which the hull is built are copies of like elements' compounds, so a missing competing phase is likelier than usual.", "Without a U, r²SCAN can turn an insulating oxide or halide with moments into a metal.", "r²SCAN can give a metal moments that are too large, or that the real one lacks, and can choose the wrong order."], "caution": "The crystal's structure or ground state is in some doubt; see the notes after the results.", "values": {"mean_charges_e": {"Fr": 0.94, "Na": 0.92, "Hg": 1.39, "F": -0.74}, "mean_basin_volumes_Å3": {"Fr": 36.0, "Na": 8.9, "Hg": 16.7, "F": 15.2}}, "structure": {"cell": {"a": 9.174}, "sites": [["Fr", "8c", 0.25, 0.25, 0.25], ["Na", "2a", 0, 0, 0], ["Hg", "6b", 0, 0.5, 0.5], ["F", "12d", 0.25, 0, 0.5], ["F", "12e", 0.2617, 0, 0]], "relaxed_in": "r²SCAN", "starting_structure": "a guess, made by putting other elements into another crystal's structure, with its cell estimated from like compounds, by learned potentials and a fit to DFT's volumes"}, "ground_state": {"method": "r²SCAN", "program": "our DFT code", "energy_above_hull_meV_per_atom": 0, "magnetic_order": "ferromagnetic", "kind_of_order_is_decided_in_this_method": false}, "notes_on_the_results": {"notes": ["The remaining notes are on the crystal's structure and ground state.", "The ground state's Fermi level lies about 0.2 eV below a gap of about 2.5 eV, with 1 hole between them for every 20 atoms. A functional without exact exchange, or a high symmetry, can spread out a carrier that the real crystal traps."]}, "run_times": {"this_property": ["Our DFT code, r²SCAN single point with Bader charges (20 atoms, 7×7×7 k-mesh, spin-polarised): 29 s on 16 vCPUs (Intel Xeon)."]}}